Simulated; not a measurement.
{"formula": "Mo2N3", "space_group": "Cm", "property": "orbital make-up of the electronic states", "method": {"name": "r²SCAN, with Löwdin's projections of the states", "program": "our DFT code", "known_error": "In our tests on 61 crystals, our DFT code and VASP agreed within 0.05 eV on a centre and 1 point on a share nine times in ten, but another choice of orbitals often changes a share by 10 to 60% of itself, and typically moves a centre by 0.1 eV, or by 0.3 for an early metal's d and 0.7 for a metal's p."}, "notes": ["Our DFT code projects the states on free atoms' orbitals, made orthogonal by Löwdin's method, and our own script averages over energy, so counts and shares are approximate.", "A shell's centre is the mean energy of the middle 80% of its filled states, over all its element's atoms, and its marks are the means around their 10% and 90% points. Its count includes its share of the bonds, so a formally empty shell has one too.", "What a shell has below the lowest energy that is counted, as in the 2s bands of N, O and F, is left out, so its count can be short.", "Energies are from the Fermi level, and states are counted down to −12 eV. A shell may have gaps between its marks, so its centre is a mean and needn't be a level. Weight in a distant band can pull a mark far out, and the centre too.", "Densities of states are of both spins, and are converged to about 5%, except beside narrow peaks and in dips. Those at the Fermi level are averaged over about 0.1 eV, so beside a steep edge they take in its tail.", "The rest of the states lies in shells that aren't named, such as most elements' outer s, or in no orbital, as between the atoms. Most metals' empty p shells aren't projected on, so their neighbours' counts and shares take in part of that weight."], "caution": "The crystal's structure or ground state is in some doubt; see the notes after the results.", "structure": {"cell": {"a": 4.99, "b": 8.587, "c": 5.315, "beta": 108.44}, "sites": [["Mo", "2a", 0, 0, 0], ["Mo", "2a", 0.1849, 0, 0.5384], ["Mo", "4b", 0.0131, 0.3317, 0.0215], ["N", "2a", 0.5833, 0, 0.7653], ["N", "2a", 0.7721, 0, 0.2652], ["N", "4b", 0.0977, 0.1664, 0.7628], ["N", "4b", 0.2533, 0.1587, 0.263]], "relaxed_in": "r²SCAN", "starting_structure": "a guess, made by putting other elements into another crystal's structure, and relaxing or resizing it with learned potentials"}, "values": {"filled_shells": {"Mo 4d": {"electrons_per_atom": 4.1, "centre_eV": -4.52, "lower_mark_eV": -7.3, "upper_mark_eV": -1.5}, "N 2p": {"electrons_per_atom": 3.9, "centre_eV": -4.61, "lower_mark_eV": -7.2, "upper_mark_eV": -2.1}}, "states_at_the_fermi_level_per_eV_per_atom": 0.035, "mean_states_per_eV_per_atom_in_ranges_from_the_fermi_level": {"−1.5 to 0 eV": 0.17, "−0.3 to 0 eV": 0.024, "0 to 0.3 eV": 0.17, "0 to 1.5 eV": 0.39}, "shares_at_the_fermi_level_percent": {"Mo 4d": 64, "N 2p": 31, "the rest": 5}, "states_at_the_fermi_level_per_eV_per_atom_of_its_element": {"Mo 4d": 0.056, "N 2p": 0.018}}, "ground_state": {"method": "r²SCAN", "program": "our DFT code", "energy_above_hull_meV_per_atom": 24, "magnetic_order": "none"}, "notes_on_the_results": {"notes": ["Within 1.5 eV of the Fermi level the density of states, per eV and atom and averaged over about 0.1 eV, is highest (0.75) at +0.55 eV. It stays above half of that from +0.23 to +0.78 eV. Within 1.5 eV of the Fermi level it is lowest (0.022) at −0.15 eV.", "The remaining notes are on the crystal's structure and ground state.", "The ground state's bands, in r²SCAN, touch or overlap only slightly, and that functional can close a real gap."]}, "run_times": {"this_property": ["Our DFT code, r²SCAN single point with density of states (10 atoms, 567 k-points, 3,328-point k-mesh for the density of states): 55 s on 16 vCPUs (AMD EPYC)."]}}